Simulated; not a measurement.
{"reaction": "SiH2I2 + Al(N(CH3)2)3 → SiHI2N(CH3)2 + AlH(N(CH3)2)2", "what": "Exchange of ligands in the gas: H on Si changes places with N(CH3)2 on the Al of Al(N(CH3)2)3.", "about": "One reaction of two uncharged molecules in the gas. The first is a precursor for atomic layer or chemical vapour deposition, a fragment of one or the product of its earlier exchanges, and the other a co-reactant, etchant, by-product or radical that it may meet. Such reactions run where doses overlap, and are only analogues of those on a surface. The reaction was listed by rule, so the same pair may react faster in another way, and its molecules may never have been made. Each is taken as a monomer, though some, such as BH3 and many of Al's, dimerise. Formulas show which atoms are joined, and no multiple bonds.", "method": {"program": "PySCF 2.15.1, in Gaussian basis sets with density fitting. Elements beyond Kr have scalar-relativistic core potentials, and lighter ones no relativity.", "search": "The learned potential OrbMol-v2 searched each molecule's shapes, conformers and spins. It sought the path from random guesses with the bonds half made, and by drawing the free molecules together, and followed each saddle down on both sides. Isomers of one complex are taken to interconvert freely.", "structures": "The lowest few forms of each molecule and the lowest path's saddles were relaxed in ωB97X-D3(BJ), in def2-TZVP with def2-SVP on C and H. So were that path's intermediates, and the reactants' complex and the deepest one where the potential binds them by over 34 kJ/mol, in one whole spin. That functional also gave the harmonic vibrations (by finite differences), the dipoles, the Mayer bond orders and the Hirshfeld charges, whose free atoms are spherical, spin-restricted Hartree–Fock ones.", "energies": "Single points on those structures in def2-TZVPD, with no counterpoise correction. ωB97M-V is the main method, and each molecule has the spin that is lowest in it. Open shells are unrestricted, and so is a singlet saddle, pair's complex or molecule with a partly filled d shell, where ωB97X-D3(BJ) finds that lower. Those states were tested for stability only in that functional, from which the others start. The d⁰ molecules of Cr, Ru and Os were tested too, unless a doubt says otherwise, but are taken as open shells only where all four functionals prefer that by 8 kJ/mol or more, since exact exchange favours it. Other singlet molecules are restricted and untested. r²SCAN has no exact exchange, and usually puts barriers too low. Spin–orbit coupling is left out, but for the levels of free O, OH and halogen atoms, which are from separate first-order PBE0 runs in our DFT code.", "thermal_terms": "Ideal gases at 1 bar, of rigid rotors with unscaled harmonic vibrations, each in one conformer. The entropy of modes under about 100 cm⁻¹ is damped by Grimme's formula. All the methods share these terms.", "rates": "Transition-state theory from the free reactants over each saddle, with Eckart's tunnelling. That is in series with their meeting, as hard spheres 5 Å across, and with the products' parting, by detailed balance with such a meeting (or for a single product, with its falling apart at kT/h). They're forward rates, in the limit of high pressure, with any complex in a steady state. An error of 10 kJ/mol changes one eightfold at 300 °C. The shared entropies' error can be tenfold too, and isn't in the spread."}, "known_errors": ["Against measurements on small molecules, ωB97M-V missed three of our five marks. Its reaction enthalpies are off by 7 kJ/mol on average (8%) in 27 cases with no transition metal, which passed, and by 20 (24%) in 14 with one, which missed. Its 16 rates of abstraction are off threefold on average, which passed. Its 12 other rates are off twentyfold, and their changes between like cases by 106%, which missed. The worst are its only two of transition metals: Ti(NMe2)4 with NH3 is ten million times too slow, for no known reason, and Fe(CO)4 with H2, which changes spin, 20,000 times too fast. Its 20 activation energies are off by 7 kJ/mol (42%), which missed. In that order CCSD(T), which lacks that Ti case, is off by 6%, 16%, elevenfold, eightfold and 21%. Four more cases have no calculated rate. Nearly all the rates are of silanes and germanes, and none is of Mo, W, Ru, Rh or Ir, nor of an exchange between centres, a silylation, an addition to an oxo or a transfer of O.", "In 47 random cases with a rate, most of them small, a separate search from other random starts gave one over ten times higher in 1 (2%), by 300,000 times, and over ten times lower in 2.", "DFT refines only the potential's lowest saddle for a stage, unless that fails. "], "molecules": {"SiH2I2": {"spin": "singlet", "reacting_bonds": ["Si–H 1.48 Å, order 0.94"], "charges_e": ["Si +0.24"], "dipole_D": 0.84, "symmetry_number": 2}, "Al(N(CH3)2)3": {"spin": "singlet", "reacting_bonds": ["Al–N 1.78 Å, order 1.11"], "charges_e": ["Al +0.58"], "dipole_D": 0.0, "symmetry_number": 6}, "SiHI2N(CH3)2": {"spin": "singlet", "reacting_bonds": ["Si–N 1.70 Å, order 1.25"], "charges_e": ["Si +0.29"], "dipole_D": 2.42, "symmetry_number": 1}, "AlH(N(CH3)2)2": {"spin": "singlet", "reacting_bonds": ["Al–H 1.58 Å, order 0.98"], "charges_e": ["Al +0.53"], "dipole_D": 0.94, "symmetry_number": 2}}, "reaction_enthalpy_at_298_K_kJ_mol": {"ωB97M-V": 2.4, "PW6B95-D3(BJ)": 4.7, "PBE0-D3(BJ)": 1.7, "r²SCAN-D4": 6.0, "range": "4.3 kJ/mol, of values near zero", "signs": "too near zero to tell"}, "of_which_zero_point_kJ_mol": -1.2, "reaction_entropy_at_298_K_J_mol_K": 23.8, "ωB97M-V_reaction_free_energy_at_1_bar_kJ_mol": {"100 °C": -6.3, "200 °C": -8.5, "300 °C": -10.6, "400 °C": -12.7}, "paths": [{"whole_spin": "singlet", "tries": 380, "path": "The lowest found. A lower one may exist.", "another_search": "Those tries were in two searches, of which the other found no path.", "stages": [{"saddle_between": "the reactants' complex and an intermediate with both the old and the new bonds, by descents in DFT", "imaginary_mode_cm-1": "91i", "enthalpy_over_the_free_reactants_at_298_K_kJ_mol": {"ωB97M-V": -8.3, "PW6B95-D3(BJ)": -13.3, "PBE0-D3(BJ)": -15.8, "r²SCAN-D4": -8.2, "range": "7.6 kJ/mol, 67% of their mean size", "signs": "agree"}, "of_which_zero_point_kJ_mol": 6.1, "entropy_at_298_K_J_mol_K": -185.3, "parting": ["Si–H 1.49 Å, order 0.77", "Al–N 1.83 Å, order 0.91"], "forming": ["Si–N 2.59 Å, order 0.21", "Al–H 2.03 Å, order 0.19"], "other_bonds_between_the_two": ["Si–Al 2.92 Å, order 0.15"], "charge_on_the_first_reactants_atoms_e": -0.03, "structure_Å": "I 0.00 0.00 0.00; Si -2.37 0.40 -0.12; H -2.83 1.06 -1.38; H -3.24 -0.58 0.53; I -2.69 2.37 1.34; Al -3.56 -0.31 -2.69; C -1.33 -2.02 -2.51; H -0.58 -2.39 -1.79; H -0.87 -1.22 -3.09; H -1.57 -2.85 -3.20; N -2.53 -1.55 -1.81; C -3.10 -2.62 -1.00; H -4.02 -2.29 -0.51; H -3.32 -3.51 -1.61; H -2.38 -2.92 -0.21; C -6.01 1.00 -2.46; H -6.52 1.24 -1.50; H -6.79 1.00 -3.25; H -5.32 1.83 -2.68; N -5.30 -0.26 -2.38; C -6.19 -1.37 -2.09; H -6.66 -1.28 -1.10; H -7.01 -1.44 -2.84; H -5.65 -2.33 -2.13; C -1.53 1.27 -3.97; H -1.57 2.38 -4.02; H -0.92 0.93 -4.84; H -0.98 1.01 -3.06; N -2.86 0.69 -3.97; C -3.65 1.11 -5.12; H -3.77 2.21 -5.16; H -4.65 0.67 -5.08; H -3.18 0.80 -6.07"}], "lowest_complexes_found": [{"what": "the products' complex", "enthalpy_over_the_free_reactants_at_298_K_kJ_mol": {"ωB97M-V": -89.4, "PW6B95-D3(BJ)": -87.7, "PBE0-D3(BJ)": -90.7, "r²SCAN-D4": -74.8, "range": "15.9 kJ/mol, 19% of their mean size", "signs": "agree"}, "entropy_at_298_K_J_mol_K": -209.3, "parting": ["Si–H 3.63 Å, order 0.00", "Al–N 1.98 Å, order 0.59"], "forming": ["Si–N 1.84 Å, order 0.86", "Al–H 1.58 Å, order 1.01"], "other_bonds_between_the_two": ["Si–N 2.02 Å, order 0.64"], "charge_on_the_first_reactants_atoms_e": -0.26}, {"what": "the reactants' complex", "enthalpy_over_the_free_reactants_at_298_K_kJ_mol": {"ωB97M-V": -46.1, "PW6B95-D3(BJ)": -50.8, "PBE0-D3(BJ)": -54.2, "r²SCAN-D4": -41.1, "range": "13.1 kJ/mol, 27% of their mean size", "signs": "agree"}, "entropy_at_298_K_J_mol_K": -178.8, "parting": ["Si–H 1.47 Å, order 0.93", "Al–N 1.94 Å, order 0.67"], "forming": ["Si–N 1.96 Å, order 0.66", "Al–H 3.33 Å, order 0.02"], "other_bonds_between_the_two": ["I–Al 2.64 Å, order 0.61"], "charge_on_the_first_reactants_atoms_e": -0.06}]}], "rates": {"°C": [100, 200, 300, 400], "log10_rate_constant_cm3_per_molecule_and_s": {"ωB97M-V": [-15.0, -15.2, -15.3, -15.3], "PW6B95-D3(BJ)": [-14.4, -14.7, -14.8, -15.0], "PBE0-D3(BJ)": [-14.0, -14.4, -14.6, -14.8], "r²SCAN-D4": [-15.1, -15.2, -15.3, -15.3], "range": [1.1, 0.8, 0.7, 0.5]}, "ωB97M-V_log10_chance_per_collision": [-5.4, -5.6, -5.7, -5.8], "ωB97M-V_limited_at_300_°C_by": "a saddle", "ωB97M-V_tunnelling_factor_at_the_highest_saddle": [1.0, 1.0, 1.0, 1.0]}, "doubts": ["Some of these results are doubtful; see the notes after them."], "notes_on_the_results": {"doubts": ["In DFT the singlet path stops at an intermediate, and the rest of the way wasn't followed, so a higher saddle may have been missed.", "Only one of the two searches found the lowest saddle, and it found no other near it. So this pair's saddles are easily missed, and a far lower one may exist.", "Its highest saddle lies below the free reactants in electronic energy, where transition-state theory overstates the rate. No barrier was sought on the way into the complex before it."]}, "run_times": ["search over shapes, conformers and spins, with the learned potential OrbMol-v2, 3 runs (5 to 20 atoms): 13 to 103 s each on 4 vCPUs (AMD EPYC).", "ωB97X-D3(BJ) relaxations and vibrations, and single points in four functionals, in PySCF (5 atoms): 118 s on 4 vCPUs (AMD EPYC).", "search over shapes, conformers and spins, with the learned potential OrbMol-v2 (28 atoms): 123 s on 16 vCPUs (AMD EPYC).", "ωB97X-D3(BJ) relaxations and vibrations, and single points in four functionals, in PySCF (28 atoms): 1,302 s on 16 vCPUs (AMD EPYC).", "ωB97X-D3(BJ) relaxations and vibrations, and single points in four functionals, in PySCF, 2 runs (13 to 20 atoms): 608 to 1,255 s each on 8 vCPUs (Intel Xeon).", "search for a reaction's path, with the learned potential OrbMol-v2, 2 runs (33 atoms): 3,153 to 4,268 s each on 16 vCPUs (AMD EPYC).", "ωB97X-D3(BJ) relaxation of a complex, its vibrations, and single points in four functionals, in PySCF, 4 runs (33 atoms): 3,807 to 7,870 s each on 32 vCPUs (AMD EPYC).", "ωB97X-D3(BJ) saddle search and vibrations, and single points in four functionals, in PySCF (33 atoms): 9,679 s on 32 vCPUs (AMD EPYC)."]}